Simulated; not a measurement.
{"material": "Pm-3m RuAl(100) on P6₃/mmc InSe(0001)", "family": "metals on semiconductors and insulators", "design": {"substrate": "InSe", "film": "RuAl", "fit": 1}, "method": "One abrupt interface between two stoichiometric slabs in vacuum, at 0 K, with the film strained to the substrate. Indices are on the axes of each space group's standard setting. Each crystal was relaxed beforehand in r²SCAN+rVV10 in VASP. The learned potential PET-MAD ranked its faces and endings, and with D3 chose the arrangement, and but for magnetic metals and some other magnets set the film's thinning and inner displacements and each slab's far face, which DFT holds as they are. r²SCAN+rVV10 in our DFT code (PAW, 480 eV, dipole correction) relaxed up to 6 Å on each side of the interface, and the same atoms of each slab alone, for up to three pairs of endings. The values are those of the pair with the highest work of separation less the cost of its two cuts, which is the potential's less what the bare slabs gain in DFT. Band edges are those of the unstrained bulk crystals in HSE06, plus any spin–orbit shift from r²SCAN in VASP, lined up by the atoms' potentials in each slab's middle, and followed to the interface along any field there.", "check_against_measurements": {"summary": "The barriers were compared with published measurements on 249 pairs, whatever face was measured and with a pair's two barriers related by its measured gap, and were 0.45 eV off for electrons and 0.53 for holes (root mean square), with the largest misses on wide gaps. Their differences between two substrates under one metal beat predicting none, though for electrons only narrowly without the gaps of over 5 eV, but those between two metals on one substrate didn't: they were 0.44 eV off against 0.38, though 70% of those measured at 0.2 eV or more had the right sign. The works were compared with those of 62 pairs, mostly from liquid drops on ceramics or glass and then raised by 28% (the median by which the solid metals' calculated surface energies exceed their liquids' measured surface tensions), and were 0.76 J/m² too high on average, most of all on nitrides, SiC and diamond, and their differences were worse than predicting none (1.04 against 0.54 J/m²). The dipole is unchecked. Where two metals' barriers were calculated to differ by 0.65 eV or more, the measured difference was typically a third of that, so a ranking of metals is the calculation's, and may not hold in real contacts. The 25 electron barriers that were calculated at 0.6 eV or less, with 1.5 eV or more for holes, were 0.5 eV too low on average. About a fifth of the library was added after this comparison: most of its magnets, ordered alloys and semimetals, every crystal of over 24 atoms, and those with Pr, Nd or a noble gas. Eleven electron barriers with those metals, seven of them Cr's, were then 0.77 eV off, or 0.43 without Cr on BN, which was 2.2 eV too low. Three more were stopped unfinished.", "properties": {"electron barrier": {"bar": "missed, with an error in a change of substrate of 0.63 eV, against a bar of 0.40 and 1.31 for predicting no change", "least_change_taken_as_resolved": "0.65 eV"}, "hole barrier": {"bar": "missed, with an error in a change of substrate of 0.80 eV, against a bar of 0.40 and 1.71 for predicting no change", "least_change_taken_as_resolved": "0.8 eV"}}, "failed": {"a barrier's change between two metals on one substrate": "an error of 0.44 eV, against a bar of 0.40 and 0.38 for predicting no change", "work of separation": "an error in a change of 1.04 J/m², against a bar of 0.45 and 0.54 for predicting no change"}}, "known_limit": "Against measurements of liquid metals on crystals with a gap, this method's works of separation did worse than predicting no change. They are those of ideal, clean faces, and can be many times the measured ones, above all on diamond, SiC and nitrides.", "warnings": ["Nothing tests how far the two crystals would react in time, or whether this interface could be grown. Other faces, endings or oxygen contents can give very different values."], "caution": "Some of these results are doubtful; see the notes after them.", "substrate": {"formula": "InSe", "space_group": "P6_3/mmc", "lattice_lengths_A": [4.026, 4.026, 16.911], "face": "(0001)", "cells_in_the_ending": 1, "outer_planes_before_relaxing": "Se, In at 1.3 Å", "on_the_relaxed_bare_face": "each element's outermost atom lies at a depth of 0.0 Å for Se and 1.3 Å for In", "hse06_gap_eV": 1.12, "r2scan_rvv10_gap_without_spin_orbit_coupling_eV": 0.81, "spin_orbit_coupling_included": true, "bare_ionisation_energy_eV": 5.69, "bare_electron_affinity_eV": 4.57}, "film": {"formula": "RuAl", "space_group": "Pm-3m", "lattice_lengths_A": [2.979, 2.979, 2.979], "face": "(100)", "cells_in_the_ending": 1, "outer_planes_before_relaxing": "Ru, Al at 1.5 Å, Ru at 3.0 Å", "on_the_relaxed_bare_face": "each element's outermost atom lies at a depth of 0.0 Å for Ru and 1.5 Å for Al", "note": "The lattice lengths are the unstrained crystal's, and the bare levels the strained film's.", "bare_work_function_eV": 4.51}, "fit": "5 cells of RuAl(100) on 3 of InSe(0001), with [011] along [11-20], in 42.1 Å² and 76 atoms; the film is strained by −0.7% and −4.4% in the plane and +3.0% along its normal", "values": {"electron_barrier_eV": 0.54, "hole_barrier_eV": 0.58, "work_of_separation_J_per_m2": 1.85, "shortest_distance_across_A": 2.44, "interface_dipole_eV": -0.6}, "standard_errors": {}, "definitions": {"electron_barrier_eV": "The substrate's conduction edge less the Fermi level.", "hole_barrier_eV": "The Fermi level less the substrate's valence edge.", "work_of_separation_J_per_m2": "The energy to part the interface into two relaxed slabs, with the film still strained.", "shortest_distance_across_A": "The shortest distance between an atom of the substrate and one of the film.", "interface_dipole_eV": "How far joining raises the film's levels against the substrate's, from where a common vacuum level puts them."}, "search": ["the learned potential PET-MAD, with D3's dispersion, relaxed 32 placings of 2 pairs of endings, and has a work of separation of 2.04 J/m² for this one", "InSe ends, before relaxing and in one cell of its face, in Se, In at 1.3 Å", "RuAl ends, before relaxing and in one cell of its face, in Ru, Al at 1.5 Å, Ru at 3.0 Å"], "other_endings": ["in the same DFT with RuAl ending in Al, Ru at 1.5 Å, Al at 3.0 Å, which ranks 1.28 J/m² behind: electron barrier −0.19 eV, hole barrier 1.31 eV, dipole −1.25 eV and work of separation 0.61 J/m², with a bare work function of 3.14 eV for RuAl and Al–Se nearest across (its joined cell's furthest atom, of Se, moved 0.36 Å; less sure, for charge in r²SCAN's own bands and a negative barrier)"], "bonding": "shortest distance across 2.44 Å (Ru–Se, the film's atom first); contacts within 1.17 times their covalent radii and 0.7 Å of both atoms' shortest: Ru–Se 19.0 per nm² at 2.44–2.58 Å, Ru–In 2.4 per nm² at 2.95 Å", "structure": {"cell_A": [[4.026, 0.0, 0.0], [-2.013, 10.459, 0.0], [0.0, 0.0, 48.0]], "symbols": "Se In In Se Se In In Se Se In In Se Se In In Se Se In In Se Se In In Se Se In In Se Se In In Se Se In In Se Al Ru Al Ru Al Ru Al Ru Al Ru Al Ru Al Ru Al Ru Al Ru Al Ru Al Ru Al Ru Al Ru Al Ru Al Ru Al Ru Al Ru Al Ru Al Ru Al Ru", "substrate_atoms": 36, "positions_from_the_learned_potential_A": [[0.01, 2.33, 6.79], [2.02, 1.17, 8.06], [2.01, 1.16, 10.86], [0.0, 2.32, 12.12], [2.01, 1.16, 15.25], [0.0, 2.32, 16.52], [0.0, 2.32, 19.31], [2.01, 1.16, 20.58], [0.0, 2.32, 23.71], [2.0, 1.19, 25.08], [1.68, 1.12, 28.03], [-0.31, 2.78, 28.77], [2.02, 5.82, 6.79], [0.01, 4.66, 8.06], [0.0, 4.65, 10.86], [2.01, 5.81, 12.12], [0.0, 4.65, 15.25], [2.01, 5.81, 16.52], [2.01, 5.81, 19.31], [0.0, 4.65, 20.58], [2.01, 5.81, 23.71], [0.07, 4.63, 25.01], [2.27, 4.7, 27.26], [0.57, 5.85, 29.46], [0.01, 9.3, 6.79], [2.02, 8.14, 8.06], [2.01, 8.13, 10.86], [0.0, 9.3, 12.12], [2.01, 8.13, 15.25], [0.0, 9.3, 16.52], [0.0, 9.3, 19.31], [2.01, 8.13, 20.58], [0.0, 9.3, 23.71], [2.0, 8.13, 24.9], [1.82, 7.64, 27.64], [-0.29, 9.01, 28.76], [0.66, 1.7, 41.21], [2.67, 1.7, 39.87], [0.66, 1.7, 38.32], [2.67, 1.7, 36.82], [0.66, 1.69, 35.31], [2.67, 1.69, 33.78], [0.68, 1.69, 32.26], [2.73, 1.68, 30.7], [0.66, 5.88, 41.21], [2.67, 5.88, 39.87], [0.66, 5.88, 38.32], [2.67, 5.88, 36.82], [0.65, 5.88, 35.31], [2.66, 5.88, 33.81], [0.63, 5.88, 32.39], [2.61, 5.88, 30.82], [2.67, 3.79, 41.21], [0.65, 3.79, 39.87], [2.67, 3.79, 38.32], [0.66, 3.79, 36.82], [2.67, 3.79, 35.31], [0.66, 3.77, 33.79], [2.67, 3.77, 32.25], [0.63, 3.82, 30.76], [0.66, 10.07, 41.21], [-1.36, 10.06, 39.87], [0.66, 10.07, 38.32], [-1.36, 10.07, 36.82], [0.66, 10.07, 35.3], [-1.35, 10.07, 33.78], [0.67, 10.07, 32.25], [-1.3, 10.11, 30.72], [-1.36, 7.98, 41.21], [0.65, 7.97, 39.87], [-1.36, 7.98, 38.32], [0.66, 7.98, 36.82], [-1.35, 7.98, 35.3], [0.66, 7.99, 33.78], [-1.35, 8.0, 32.23], [0.66, 7.93, 30.73]], "relaxed_positions_A": [[0.01, 2.33, 6.79], [2.02, 1.17, 8.06], [2.01, 1.16, 10.86], [0.0, 2.32, 12.12], [2.01, 1.16, 15.25], [0.0, 2.32, 16.52], [0.0, 2.32, 19.31], [2.01, 1.16, 20.58], [0.0, 2.32, 23.71], [2.01, 1.18, 25.07], [1.75, 1.08, 28.0], [-0.25, 2.74, 28.79], [2.02, 5.82, 6.79], [0.01, 4.66, 8.06], [0.0, 4.65, 10.86], [2.01, 5.81, 12.12], [0.0, 4.65, 15.25], [2.01, 5.81, 16.52], [2.01, 5.81, 19.31], [0.0, 4.65, 20.58], [2.01, 5.81, 23.71], [0.06, 4.63, 25.03], [2.27, 4.66, 27.29], [0.48, 5.87, 29.41], [0.01, 9.3, 6.79], [2.02, 8.14, 8.06], [2.01, 8.13, 10.86], [0.0, 9.3, 12.12], [2.01, 8.13, 15.25], [0.0, 9.3, 16.52], [0.0, 9.3, 19.31], [2.01, 8.13, 20.58], [0.0, 9.3, 23.71], [2.0, 8.12, 24.87], [1.78, 7.6, 27.59], [-0.37, 9.01, 28.81], [0.67, 1.71, 41.29], [2.68, 1.71, 39.95], [0.67, 1.71, 38.4], [2.68, 1.71, 36.9], [0.67, 1.7, 35.37], [2.69, 1.7, 33.83], [0.69, 1.73, 32.31], [2.73, 1.67, 30.71], [0.67, 5.89, 41.29], [2.68, 5.89, 39.95], [0.67, 5.89, 38.4], [2.68, 5.89, 36.9], [0.65, 5.9, 35.38], [2.65, 5.9, 33.87], [0.6, 5.9, 32.43], [2.58, 5.87, 30.91], [2.68, 3.8, 41.29], [0.67, 3.8, 39.95], [2.68, 3.8, 38.4], [0.67, 3.8, 36.9], [2.68, 3.8, 35.38], [0.67, 3.79, 33.85], [2.69, 3.76, 32.3], [0.66, 3.84, 30.77], [0.67, 10.08, 41.29], [-1.35, 10.08, 39.95], [0.67, 10.08, 38.4], [-1.35, 10.08, 36.9], [0.67, 10.08, 35.37], [-1.34, 10.08, 33.83], [0.69, 10.07, 32.29], [-1.29, 10.16, 30.78], [-1.35, 7.99, 41.29], [0.67, 7.98, 39.95], [-1.35, 7.99, 38.4], [0.67, 7.99, 36.9], [-1.34, 7.99, 35.37], [0.67, 8.0, 33.84], [-1.34, 8.01, 32.28], [0.67, 7.93, 30.74]], "largest_force_eV_per_A": 0.064}, "notes_on_the_results": {"warnings": ["The joined cell has rearranged, moving an atom of In in InSe by 1.8 Å, and another search could end elsewhere."]}, "run_times": ["structure search with the learned potential PET-MAD and D3 (76 atoms): 94 s on 16 vCPUs (AMD EPYC).", "r²SCAN+rVV10 potentials and edges of a bulk crystal in our DFT code (8 atoms): 8 s on 16 vCPUs (Intel Xeon).", "HSE06 band edges of a bulk crystal in our DFT code (8 atoms): 14 s on 16 vCPUs (Intel Xeon).", "r²SCAN+rVV10 relaxation of a slab in our DFT code, 5 runs (36 to 76 atoms): 35 to 232 s each on 16 vCPUs (AMD EPYC, Intel Xeon).", "r²SCAN+rVV10 single point of a slab in our DFT code, 5 runs (36 to 76 atoms): 31 to 236 s each on 16 vCPUs (AMD EPYC)."]}